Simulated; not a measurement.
{"property": "local vibrational modes of a defect", "host": "zinc-blende GaAs", "formula": "GaAs", "defect": "Be on a site of Ga paired with an interstitial Li", "symbol": "Be_Ga–Li_i", "charge": "0", "space_group_of_the_host": "F-43m", "series": ["Local modes of Be on a site of Ga paired with another defect, in zinc-blende GaAs", "Local modes of Be_Ga–Li_i in zinc-blende GaAs, by charge", "Local modes of Be_Ga–Li_i(0) across hosts"], "method": "Every value is calculated by DFT, and not measured, in the plane-wave PAW program VASP 6.6.1, and is in the meta-GGA r²SCAN unless it's under another method's name. The cell has 64 sites, on the lattice of r²SCAN in our DFT code, with a shifted 2×2×2 k-mesh, a cutoff of 500 eV and the PAW files As_GW, Be, Ga_d_GW and Li_sv_GW. Each run began with a rough one in PBEsol. The form and spin that it starts from were the lowest at this charge in HSE06, in a search of many sites, shapes and spins in our DFT code, on an earlier build, in which this charge is stable for some Fermi levels. That leaves out states whose carrier spreads into the host's bands. Such a search misses a lower form in about 4% of cases. r²SCAN relaxed that start, and moved each light atom (Be#2 and Li#1) by ±0.02 Å along three axes. The other force constants began as the perfect supercell's in r²SCAN, with guessed springs for new bonds. Those that a local mode needs were then calculated, by further moves along it, until at least 95% of it lay along calculated moves. That analysis is by our own code. To compare methods, the GGAs PBEsol and RPBE were each set to relax the defect in that cell, and to move it there along the highest of those modes, up to three (only the highest of a degenerate set), allowing for a small change in their shape. All keep that one lattice. Each method's own would change its values. There is no dispersion term, spin–orbit coupling, temperature or zero-point expansion of the lattice.", "lab_check": "For modes of heavier atoms, r²SCAN passed a check against 45 measured lines in semiconductors, with none in an oxide. It found no mode for one. Its harmonic values of the rest were 2.0% off on average and 9% at worst, and its changes between defects in one host were 8% off, with the right sign in 269 of the 270 that were over 3%. HSE06 was about 2% off, and PBEsol and RPBE 3 to 4% too low. Over both H and heavier atoms, 45 isotope shifts were 4.6% off. Most of the measured lines were read in abstracts, reviews and tables, and no mode in a gap of the host's bands was among them.", "known_error": "No larger cell was tried in this host. In silicon, a cell of this size with this k-mesh mostly gave wavenumbers up to 3% lower than one of 216 sites, and another structure for H beside Pt or Ag. Harder PAW files at 950 eV changed 115 defects' modes by 0.5% on average and 7% at most. Moving every atom changed three defects' by at most 0.2%. A mode near a band's edge can count as local in one cell and not in another, and one can be missed if it's weakly localised, above all in a gap, or if it lies mostly on a displaced neighbour. Under 1,000 cm⁻¹ HSE06's values, which come from its forces, are now and then rough. ", "definitions": "A local mode here lies outside the perfect crystal's phonon bands (over 1% above their top, or in a gap and 2.5% clear of them), and has at least 30% of its kinetic energy on the light atoms and their neighbours. The defect's other atoms may have modes of their own, which are given apart, and only where they were calculated and lie over 2% above the bands. The point group is that of the atoms within about 3 Å of the defect, to 0.05 Å. Modes that it makes degenerate are given as one, at their mean, since the cell's shape and its k-points can split them, and can lower the point group too. Wavenumbers are harmonic unless they're called anharmonic, and are for each element's commonest isotope. Whether a mode shows in infrared absorption or Raman scattering isn't calculated. A light atom's force constants and own wavenumbers are with every other atom held, along its three principal axes, and aren't lines of a spectrum. Its quartiles are those of the wavenumbers among which its kinetic energy along that axis is shared once all atoms move. Inside the host's bands these are rough, since they rest mostly on the perfect crystal's force constants, and are no sharp lines. A small v is a vacancy.", "notes": ["In a cell of 64 sites with one k-point the highest compared wavenumber moved by +7%, so the methods aren't compared there, and HSE06 wasn't run.", "Its values may then still depend on the cell's size and the k-points."], "structure_in_r²SCAN": {"shape": "One Li lies between the sites, with 1 Be at 2.42 Å, 3 Ga at 2.60 Å and 6 As at 2.69 to 2.89 Å. One Be lies on a 4-fold site of Ga, with 4 As at 2.24 to 2.35 Å and 1 Li at 2.42 Å. Those two atoms are 2.42 Å apart.", "point_group": "C3v", "atoms_Å": {"Li#1": "0.000 0.000 0.000", "Be#2": "1.398 1.397 1.398", "As#3": "2.692 2.691 2.692", "As#4": "2.689 0.009 0.009", "As#5": "0.009 0.008 2.689", "As#6": "0.009 2.689 0.009", "Ga#7": "1.452 -1.524 -1.522", "Ga#8": "-1.522 -1.524 1.452", "Ga#9": "-1.523 1.452 -1.522", "As#10": "-0.064 -0.065 -2.882", "As#11": "-2.882 -0.065 -0.064", "As#12": "-0.064 -2.884 -0.064"}, "largest_force_left_eV/Å": 0.005}, "electrons_in_r²SCAN": {"net_spin_μB": 0, "least_gap_within_one_spin_at_the_k_point_eV": 1.69, "energies_of_other_net_spins_above_it_unrelaxed_eV": {"2 μB": 1.67}}, "top_of_the_host's_phonon_bands_in_r²SCAN": "285 cm⁻¹, from the force constants of a perfect cell of 216 sites. Those lack the long-range field of the longest longitudinal optical waves, which may lie higher, or in a gap. Without that field a gap among the optical bands can also close, and a mode in it then isn't listed.", "local_modes": [{"r²SCAN_wavenumber_cm⁻¹": 572, "degeneracy": 1, "lies": "100% above the host's phonon bands", "shares_of_its_kinetic_energy": {"Be#2": 0.89, "Li#1": 0.07, "As#3": 0.03}, "moves_for_a_longest_of_1": {"Li#1": "-0.18 -0.18 -0.18", "Be#2": "0.58 0.58 0.58", "As#3": "-0.04 -0.04 -0.04"}, "changes_of_bonds_with_those_moves": {"Be#2–As#3": -1.06, "Be#2–As#4": 0.38, "Be#2–As#5": 0.38, "Be#2–As#6": 0.38, "Li#1–Be#2": 1.31, "Li#1–Ga#9": -0.11, "Li#1–Ga#7": -0.11, "Li#1–Ga#8": -0.11, "Li#1–As#6": 0.18, "Li#1–As#5": 0.18, "Li#1–As#4": 0.18, "Li#1–As#10": -0.19, "Li#1–As#11": -0.19, "Li#1–As#12": -0.19}, "direction_of_Be#2's_move": "0° from a ⟨111⟩ direction", "isotopes_in_r²SCAN": [{"change": "⁶Li in place of ⁷Li at Li#1", "wavenumber_cm⁻¹": 575, "shift_cm⁻¹": 3.4}], "by_method_cm⁻¹": {"r²SCAN": 572, "PBEsol": 566, "RPBE": 587}, "methods'_range_as_%_of_their_mean": 3.6}, {"r²SCAN_wavenumber_cm⁻¹": 411, "degeneracy": 2, "split_in_this_cell_into_cm⁻¹": [411, 411], "lies": "44% above the host's phonon bands", "shares_of_its_kinetic_energy": {"Be#2": 0.86, "Li#1": 0.06, "As#4": 0.02, "As#5": 0.02, "As#6": 0.02}, "isotopes_in_r²SCAN": [{"change": "⁶Li in place of ⁷Li at Li#1", "wavenumber_cm⁻¹": 414, "shift_cm⁻¹": 2.8}], "by_method_cm⁻¹": {"r²SCAN": 411, "PBEsol": 421, "RPBE": 446}, "methods'_range_as_%_of_their_mean": 8.0}, {"r²SCAN_wavenumber_cm⁻¹": 349, "degeneracy": 2, "split_in_this_cell_into_cm⁻¹": [350, 349], "lies": "22% above the host's phonon bands", "shares_of_its_kinetic_energy": {"Li#1": 0.71, "Ga#7": 0.06, "Ga#8": 0.06, "Ga#9": 0.06, "Be#2": 0.05}, "isotopes_in_r²SCAN": [{"change": "⁶Li in place of ⁷Li at Li#1", "wavenumber_cm⁻¹": 369, "shift_cm⁻¹": 19.8}], "by_method_cm⁻¹": {"r²SCAN": 350, "PBEsol": 353, "RPBE": 353}, "methods'_range_as_%_of_their_mean": 0.9}, {"r²SCAN_wavenumber_cm⁻¹": 325, "degeneracy": 1, "lies": "14% above the host's phonon bands", "shares_of_its_kinetic_energy": {"Li#1": 0.7, "Ga#7": 0.05, "Ga#8": 0.05, "Ga#9": 0.05, "Be#2": 0.04, "As#3": 0.03}, "moves_for_a_longest_of_1": {"Li#1": "-0.58 -0.58 -0.57", "Be#2": "-0.12 -0.12 -0.12", "As#3": "0.03 0.03 0.03", "Ga#7": "-0.07 0.03 0.03", "Ga#8": "0.03 0.03 -0.07", "Ga#9": "0.03 -0.07 0.03"}, "changes_of_bonds_with_those_moves": {"Be#2–As#3": 0.27, "Li#1–Be#2": 0.79, "Li#1–Ga#9": -0.43, "Li#1–Ga#7": -0.43, "Li#1–Ga#8": -0.44, "Li#1–As#6": 0.62, "Li#1–As#5": 0.61, "Li#1–As#4": 0.62, "Li#1–As#10": -0.61, "Li#1–As#11": -0.62, "Li#1–As#12": -0.62}, "direction_of_Li#1's_move": "0° from a ⟨111⟩ direction", "isotopes_in_r²SCAN": [{"change": "⁶Li in place of ⁷Li at Li#1", "wavenumber_cm⁻¹": 344, "shift_cm⁻¹": 18.9}]}], "light_atoms_in_r²SCAN": [{"atom": "Be#2", "neighbours_Å": {"As#3": 2.241, "As#4": 2.35, "As#5": 2.35, "As#6": 2.351, "Li#1": 2.421}, "principal_axes": [{"axis": "-0.58 -0.58 -0.58", "force_constant_eV/Å²": 9.89, "own_wavenumber_cm⁻¹": 546, "quartiles_cm⁻¹": [570, 570, 570]}, {"axis": "-0.77 0.16 0.61", "force_constant_eV/Å²": 5.15, "own_wavenumber_cm⁻¹": 394, "quartiles_cm⁻¹": [410, 410, 410]}, {"axis": "0.26 -0.80 0.54", "force_constant_eV/Å²": 5.14, "own_wavenumber_cm⁻¹": 394, "quartiles_cm⁻¹": [410, 410, 410]}]}, {"atom": "Li#1", "neighbours_Å": {"Be#2": 2.421, "Ga#9": 2.597, "Ga#7": 2.597, "Ga#8": 2.597, "As#6": 2.689, "As#5": 2.689, "As#4": 2.689, "As#10": 2.884, "As#11": 2.884, "As#12": 2.885}, "principal_axes": [{"axis": "-0.44 0.79 -0.42", "force_constant_eV/Å²": 2.83, "own_wavenumber_cm⁻¹": 331, "quartiles_cm⁻¹": [350, 350, 350]}, {"axis": "0.10 0.51 0.86", "force_constant_eV/Å²": 2.81, "own_wavenumber_cm⁻¹": 330, "quartiles_cm⁻¹": [320, 320, 350]}, {"axis": "0.89 0.34 -0.30", "force_constant_eV/Å²": 2.81, "own_wavenumber_cm⁻¹": 330, "quartiles_cm⁻¹": [320, 350, 350]}]}], "bonds_by_method_Å": {"Be#2–As#3": {"r²SCAN": 2.241, "PBEsol": 2.239, "RPBE": 2.226}, "Li#1–Be#2": {"r²SCAN": 2.421, "PBEsol": 2.421, "RPBE": 2.416}}, "host_crystal": {"primitive_cell_Å": ["2.8340 -2.8341 0.0000", "-2.8340 0.0000 -2.8340", "2.8340 2.8341 0.0000"], "supercell_matrices": {"64 sites": [[2, 4, 2], [2, 0, 2], [2, 0, -2]]}}, "run_times": ["r²SCAN relaxation, force constants and local modes, in VASP, in the small cell, on a 2×2×2 k-mesh (65 atoms): 5,750 s on 32 vCPUs (Intel Xeon).", "r²SCAN relaxation and displacements, in VASP, in the small cell (65 atoms): 1,011 s on 16 vCPUs (AMD EPYC).", "PBEsol relaxation and displacements, in VASP, in the small cell, on a 2×2×2 k-mesh (65 atoms): 675 s on 32 vCPUs (AMD EPYC).", "RPBE relaxation and displacements, in VASP, in the small cell, on a 2×2×2 k-mesh (65 atoms): 1,150 s on 32 vCPUs (AMD EPYC).", "r²SCAN single point at another spin, in VASP, in the small cell, on a 2×2×2 k-mesh (65 atoms): 366 s on 32 vCPUs (Intel Xeon)."]}